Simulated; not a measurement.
{"material": "Im-3m W(100) on Pmn2₁ Cu₂ZnSiS₄(110)", "family": "metals on semiconductors and insulators", "design": {"substrate": "Cu2ZnSiS4", "film": "W", "fit": 1}, "method": "One abrupt interface between two stoichiometric slabs in vacuum, at 0 K, with the film strained to the substrate. Indices are on the axes of each space group's standard setting. Each crystal was relaxed beforehand in r²SCAN+rVV10 in VASP. The learned potential PET-MAD ranked its faces and endings, and with D3 chose the arrangement, and but for magnetic metals and some other magnets set the film's thinning and inner displacements and each slab's far face, which DFT holds as they are. r²SCAN+rVV10 in our DFT code (PAW, 480 eV, dipole correction) relaxed up to 6 Å on each side of the interface, and the same atoms of each slab alone, for up to three pairs of endings. The values are those of the pair with the highest work of separation less the cost of its two cuts, which is the potential's less what the bare slabs gain in DFT. Band edges are those of the unstrained bulk crystals in HSE06, plus any spin–orbit shift from r²SCAN in VASP, lined up by the atoms' potentials in each slab's middle, and followed to the interface along any field there.", "check_against_measurements": {"summary": "The barriers were compared with published measurements on 249 pairs, whatever face was measured and with a pair's two barriers related by its measured gap, and were 0.45 eV off for electrons and 0.53 for holes (root mean square), with the largest misses on wide gaps. Their differences between two substrates under one metal beat predicting none, though for electrons only narrowly without the gaps of over 5 eV, but those between two metals on one substrate didn't: they were 0.44 eV off against 0.38, though 70% of those measured at 0.2 eV or more had the right sign. The works were compared with those of 62 pairs, mostly from liquid drops on ceramics or glass and then raised by 28% (the median by which the solid metals' calculated surface energies exceed their liquids' measured surface tensions), and were 0.76 J/m² too high on average, most of all on nitrides, SiC and diamond, and their differences were worse than predicting none (1.04 against 0.54 J/m²). The dipole is unchecked. Where two metals' barriers were calculated to differ by 0.65 eV or more, the measured difference was typically a third of that, so a ranking of metals is the calculation's, and may not hold in real contacts. The 25 electron barriers that were calculated at 0.6 eV or less, with 1.5 eV or more for holes, were 0.5 eV too low on average. About a fifth of the library was added after this comparison: most of its magnets, ordered alloys and semimetals, every crystal of over 24 atoms, and those with Pr, Nd or a noble gas. Eleven electron barriers with those metals, seven of them Cr's, were then 0.77 eV off, or 0.43 without Cr on BN, which was 2.2 eV too low. Three more were stopped unfinished.", "properties": {"electron barrier": {"bar": "missed, with an error in a change of substrate of 0.63 eV, against a bar of 0.40 and 1.31 for predicting no change", "least_change_taken_as_resolved": "0.65 eV"}, "hole barrier": {"bar": "missed, with an error in a change of substrate of 0.80 eV, against a bar of 0.40 and 1.71 for predicting no change", "least_change_taken_as_resolved": "0.8 eV"}}, "failed": {"a barrier's change between two metals on one substrate": "an error of 0.44 eV, against a bar of 0.40 and 0.38 for predicting no change", "work of separation": "an error in a change of 1.04 J/m², against a bar of 0.45 and 0.54 for predicting no change"}}, "warnings": ["Nothing tests whether the two crystals would react, or whether this interface could be grown. Other faces, endings or oxygen contents can give very different values."], "caution": "Some of these results are doubtful; see the notes after them.", "substrate": {"formula": "Cu2ZnSiS4", "space_group": "Pmn2_1", "lattice_lengths_A": [7.283, 6.384, 6.099], "face": "(110)", "cells_in_the_ending": 1, "outer_planes_before_relaxing": "ZnS, CuS at 0.4 Å, CuS at 1.1 Å, SiS at 1.6 Å", "hse06_gap_eV": 2.7, "r2scan_rvv10_gap_without_spin_orbit_coupling_eV": 1.81, "spin_orbit_coupling_included": true, "bare_ionisation_energy_eV": 5.7, "bare_electron_affinity_eV": 3.0}, "film": {"formula": "W", "space_group": "Im-3m", "lattice_lengths_A": [3.159, 3.159, 3.159], "face": "(100)", "cells_in_the_ending": 1, "outer_planes_before_relaxing": "W, W at 1.6 Å", "note": "The lattice lengths are the unstrained crystal's, and the bare levels the strained film's.", "bare_work_function_eV": 4.38}, "fit": "6 cells of W(100) on 1 of Cu₂ZnSiS₄(110), with [001] along [001], in 59.1 Å² and 112 atoms; the film is strained by +2.2% and −3.5% in the plane and +0.7% along its normal", "values": {"electron_barrier_eV": 1.29, "hole_barrier_eV": 1.41, "work_of_separation_J_per_m2": 2.45, "shortest_distance_across_A": 2.41, "interface_dipole_eV": 0.09}, "standard_errors": {}, "definitions": {"electron_barrier_eV": "The substrate's conduction edge less the Fermi level.", "hole_barrier_eV": "The Fermi level less the substrate's valence edge.", "work_of_separation_J_per_m2": "The energy to part the interface into two relaxed slabs, with the film still strained.", "shortest_distance_across_A": "The shortest distance between an atom of the substrate and one of the film.", "interface_dipole_eV": "How far joining raises the film's levels against the substrate's, from where a common vacuum level puts them."}, "search": ["the learned potential PET-MAD, with D3's dispersion, relaxed 32 placings, and has a work of separation of 2.45 J/m² for this one", "Cu₂ZnSiS₄ ends, before relaxing and in one cell of its face, in ZnS, CuS at 0.4 Å, CuS at 1.1 Å, SiS at 1.6 Å"], "other_endings": [], "bonding": "shortest distance across 2.41 Å (W–S, the film's atom first); contacts within 1.17 times their covalent radii and 0.7 Å of both atoms' shortest: W–S 15.2 per nm² at 2.41–3.00 Å, W–Cu 15.2 per nm² at 2.56–2.98 Å, W–Zn 8.5 per nm² at 2.60–2.73 Å", "structure": {"cell_A": [[6.099, 0.0, 0.0], [0.0, 9.685, 0.0], [0.0, 0.0, 44.8]], "symbols": "Zn S Cu S Cu S Si S S Si S Cu S Cu S Zn Zn S Cu S Cu S Si S S Si S Cu S Cu S Zn Zn S Cu S Cu S Si S S Si S Cu S Cu S Zn Zn S Cu S Cu S Si S S Si S Cu S Cu S Zn W W W W W W W W W W W W W W W W W W W W W W W W W W W W W W W W W W W W W W W W W W W W W W W W", "substrate_atoms": 64, "positions_from_the_learned_potential_A": [[5.89, 3.18, 7.76], [3.77, 2.81, 7.08], [2.88, 4.63, 8.01], [0.77, 5.22, 7.59], [5.8, 9.26, 8.84], [3.73, 9.22, 8.17], [3.11, 1.48, 8.63], [0.94, 1.41, 8.58], [4.02, 5.85, 9.48], [0.07, 5.77, 9.53], [0.85, 7.72, 9.93], [3.13, 7.93, 9.92], [3.8, 2.17, 10.59], [6.08, 2.22, 10.52], [0.74, 4.35, 11.0], [3.09, 4.37, 11.02], [0.04, 8.44, 12.0], [3.82, 8.41, 12.02], [3.03, 0.83, 12.3], [0.77, 0.94, 12.34], [6.08, 5.02, 13.05], [3.82, 5.07, 13.16], [3.09, 7.06, 13.51], [0.95, 7.02, 13.56], [4.0, 1.6, 14.22], [0.05, 1.55, 14.27], [0.77, 3.54, 14.62], [3.03, 3.6, 14.73], [3.82, 7.67, 15.44], [6.08, 7.78, 15.48], [0.75, 0.23, 15.78], [3.09, 0.19, 15.82], [0.04, 4.21, 16.76], [3.8, 4.18, 16.8], [3.03, 6.31, 17.1], [0.77, 6.42, 17.14], [6.08, 0.81, 17.85], [3.82, 0.86, 17.96], [3.09, 2.85, 18.31], [0.95, 2.81, 18.36], [4.0, 7.07, 19.02], [0.05, 7.03, 19.07], [0.77, 9.02, 19.42], [3.03, 9.07, 19.53], [3.82, 3.51, 20.19], [6.07, 3.7, 20.18], [0.76, 5.75, 20.67], [3.09, 5.7, 20.65], [0.08, 0.0, 21.57], [3.84, 9.63, 21.62], [3.0, 2.01, 21.7], [0.77, 2.26, 21.77], [0.06, 6.16, 22.88], [3.85, 6.37, 22.87], [3.12, 8.36, 23.16], [0.97, 8.22, 23.17], [3.98, 3.14, 23.38], [6.05, 2.91, 23.62], [0.6, 4.71, 24.66], [3.45, 5.62, 25.0], [3.53, 8.98, 25.3], [0.45, 8.7, 25.35], [0.46, 1.26, 24.88], [3.53, 2.78, 25.53], [3.55, 9.09, 37.72], [2.02, 7.47, 36.3], [3.55, 9.09, 34.65], [2.02, 7.47, 33.09], [3.55, 9.1, 31.49], [2.01, 7.48, 29.94], [3.55, 9.07, 28.37], [2.02, 0.96, 26.75], [3.55, 5.86, 37.72], [2.02, 4.24, 36.3], [3.55, 5.86, 34.65], [2.02, 4.24, 33.09], [3.55, 5.85, 31.51], [2.02, 4.23, 29.93], [3.54, 5.84, 28.41], [2.19, 7.44, 26.81], [3.55, 2.63, 37.72], [2.02, 1.02, 36.3], [3.55, 2.63, 34.65], [2.02, 1.02, 33.09], [3.55, 2.62, 31.47], [2.01, 1.02, 29.89], [3.55, 2.65, 28.24], [1.94, 4.42, 26.8], [0.5, 9.09, 37.72], [5.07, 7.47, 36.3], [0.5, 9.09, 34.65], [5.07, 7.47, 33.09], [0.5, 9.09, 31.48], [5.08, 7.48, 29.93], [0.49, 9.05, 28.25], [5.1, 0.95, 26.78], [0.5, 5.86, 37.72], [5.07, 4.24, 36.3], [0.5, 5.86, 34.65], [5.07, 4.24, 33.09], [0.5, 5.86, 31.5], [5.07, 4.23, 29.92], [0.5, 5.88, 28.37], [4.88, 7.34, 26.76], [0.5, 2.63, 37.72], [5.07, 1.02, 36.3], [0.5, 2.63, 34.65], [5.07, 1.02, 33.09], [0.5, 2.62, 31.47], [5.08, 1.02, 29.9], [0.49, 2.65, 28.26], [5.2, 4.5, 26.76]], "relaxed_positions_A": [[5.89, 3.18, 7.76], [3.77, 2.81, 7.08], [2.88, 4.63, 8.01], [0.77, 5.22, 7.59], [5.8, 9.26, 8.84], [3.73, 9.22, 8.17], [3.11, 1.48, 8.63], [0.94, 1.41, 8.58], [4.02, 5.85, 9.48], [0.07, 5.77, 9.53], [0.85, 7.72, 9.93], [3.13, 7.93, 9.92], [3.8, 2.17, 10.59], [6.08, 2.22, 10.52], [0.74, 4.35, 11.0], [3.09, 4.37, 11.02], [0.04, 8.44, 12.0], [3.82, 8.41, 12.02], [3.03, 0.83, 12.3], [0.77, 0.94, 12.34], [6.08, 5.02, 13.05], [3.82, 5.07, 13.16], [3.09, 7.06, 13.51], [0.95, 7.02, 13.56], [4.0, 1.6, 14.22], [0.05, 1.55, 14.27], [0.77, 3.54, 14.62], [3.03, 3.6, 14.73], [3.82, 7.67, 15.44], [6.08, 7.78, 15.48], [0.75, 0.23, 15.78], [3.09, 0.19, 15.82], [0.04, 4.21, 16.76], [3.8, 4.18, 16.8], [3.03, 6.31, 17.1], [0.77, 6.42, 17.14], [6.08, 0.81, 17.85], [3.82, 0.86, 17.96], [3.09, 2.85, 18.31], [0.95, 2.81, 18.36], [4.0, 7.07, 19.02], [0.05, 7.03, 19.07], [0.77, 9.02, 19.42], [3.03, 9.07, 19.53], [3.82, 3.51, 20.19], [6.07, 3.68, 20.2], [0.75, 5.75, 20.66], [3.1, 5.71, 20.7], [0.06, -0.0, 21.58], [3.83, 9.62, 21.62], [2.99, 2.01, 21.72], [0.77, 2.23, 21.76], [0.03, 6.18, 22.87], [3.84, 6.38, 22.91], [3.12, 8.38, 23.21], [0.97, 8.23, 23.18], [3.97, 3.13, 23.38], [6.04, 2.91, 23.62], [0.59, 4.71, 24.62], [3.43, 5.6, 25.07], [3.51, 9.01, 25.39], [0.41, 8.7, 25.36], [0.43, 1.28, 24.92], [3.55, 2.86, 25.57], [3.54, 9.11, 37.75], [2.01, 7.5, 36.33], [3.54, 9.11, 34.68], [2.01, 7.5, 33.12], [3.54, 9.12, 31.52], [2.01, 7.51, 29.98], [3.54, 9.09, 28.39], [2.01, 1.0, 26.76], [3.54, 5.88, 37.75], [2.01, 4.27, 36.33], [3.54, 5.88, 34.68], [2.01, 4.27, 33.12], [3.54, 5.88, 31.54], [2.01, 4.26, 29.97], [3.52, 5.86, 28.42], [2.14, 7.52, 26.87], [3.54, 2.66, 37.75], [2.01, 1.04, 36.33], [3.54, 2.66, 34.68], [2.01, 1.04, 33.12], [3.54, 2.65, 31.51], [2.01, 1.05, 29.92], [3.55, 2.67, 28.28], [1.88, 4.39, 26.84], [0.49, 9.11, 37.75], [5.06, 7.5, 36.33], [0.49, 9.11, 34.68], [5.06, 7.5, 33.12], [0.49, 9.12, 31.51], [5.06, 7.5, 29.96], [0.48, 9.09, 28.3], [5.08, 0.99, 26.82], [0.49, 5.88, 37.75], [5.06, 4.27, 36.33], [0.49, 5.88, 34.68], [5.06, 4.27, 33.12], [0.49, 5.88, 31.54], [5.06, 4.26, 29.94], [0.5, 5.92, 28.41], [4.88, 7.3, 26.75], [0.49, 2.66, 37.75], [5.06, 1.04, 36.33], [0.49, 2.66, 34.68], [5.06, 1.04, 33.12], [0.49, 2.65, 31.51], [5.06, 1.05, 29.94], [0.49, 2.68, 28.32], [5.26, 4.54, 26.77]], "largest_force_eV_per_A": 0.073}, "notes_on_the_results": {"known_limit": "The crystals have begun to react or mix, which the values include, where atoms have lost at least half of their shortest bonds to their own crystal and are bonded to the other: 1 Cu of Cu₂ZnSiS₄ (from S to W), 1 S of Cu₂ZnSiS₄ (from Cu to W) and 1 Zn of Cu₂ZnSiS₄ (from S to W). Against measurements of liquid metals on crystals with a gap, this method's works of separation did worse than predicting no change. They are those of ideal, clean faces, and can be many times the measured ones, above all on diamond, SiC and nitrides.", "warnings": ["The joined cell has rearranged, moving an atom of Zn in Cu₂ZnSiS₄ by 1.5 Å, and another search could end elsewhere."]}, "run_times": ["structure search with the learned potential PET-MAD and D3 (112 atoms): 137 s on 16 vCPUs (Intel Xeon).", "r²SCAN+rVV10 potentials and edges of a bulk crystal in our DFT code (16 atoms): 27 s on 16 vCPUs (AMD EPYC).", "HSE06 band edges of a bulk crystal in our DFT code (16 atoms): 15 s on 16 vCPUs (AMD EPYC).", "r²SCAN+rVV10 relaxation of a slab in our DFT code, 3 runs (48 to 112 atoms): 88 to 497 s each on 16 vCPUs (AMD EPYC, Intel Xeon).", "r²SCAN+rVV10 single point of a slab in our DFT code, 3 runs (48 to 112 atoms): 57 to 275 s each on 16 vCPUs (AMD EPYC, Intel Xeon)."]}